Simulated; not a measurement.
{"formula": "NbAsO4", "space_group": "Pnna", "property": "effective masses", "method": {"name": "r²SCAN without spin–orbit coupling or phonons, as the bare bands' conductivity masses, averaged over each edge's carriers at 300 K", "program": "The DFT code and BoltzTraP2 26.3.1", "known_error": "We have no test on bands as narrow as its holes', whose masses depend strongly on the functional, and whose real carriers often hop as small polarons, while in our tests the electrons' masses of 12 semiconductors were 8% off HSE06's."}, "notes": ["A carrier's mass is the harmonic mean over directions.", "The distance to the next band is the least at one k-point, among the states within 0.1 eV of the edge.", "Coordinates of k are in the reciprocal axes of the conventional cell.", "The remaining notes are on the crystal's structure and ground state.", "The gap in r²SCAN is typically 20 to 30% too narrow, by our tests."], "structure": {"cell": {"a": 5.462, "b": 11.742, "c": 5.029}, "sites": [["Nb", "4d", 0.139, 0.25, 0.25], ["As", "4c", 0.25, 0, 0.6487], ["O", "8e", 0.0874, 0.0899, 0.4161], ["O", "8e", 0.1486, 0.7002, 0.5083]], "relaxed_in": "r²SCAN", "starting_structure": "a guess, made by putting other elements into another crystal's structure, and relaxing or resizing it with learned potentials"}, "values": {"electron_mass_mₑ": 1.4, "electron_masses_by_direction_mₑ": {"along a": 1.2, "along c": 1.3, "along b": 1.6}, "electron_density_of_states_mass_mₑ": 2.0, "effective_density_of_conduction_states_at_300_K_per_cm3": 7.2e+19, "conduction_bottom_at": "near k = (0.5, 0.17, 0.5)", "distance_to_the_next_conduction_band_eV": 0.0, "hole_mass_mₑ": 3.0, "hole_masses_by_direction_mₑ": {"along a": 2.5, "along c": 2.7, "along b": 4.7}, "hole_density_of_states_mass_mₑ": 5.2, "effective_density_of_valence_states_at_300_K_per_cm3": 2.9e+20, "valence_top_at": "near k = (0, 0, 0.24)", "distance_to_the_next_valence_band_eV": 0.0}, "ground_state": {"method": "r²SCAN", "program": "dft", "energy_above_hull_meV_per_atom": 52, "magnetic_order": "none"}, "notes_on_the_results": {"notes": ["The remaining notes are on the crystal's structure and ground state.", "Another structure of this formula, one built by analogy with a form of BiNbO₄, in space group P-1, lies 33 meV per atom below the crystal."]}, "run_times": {"this_property": ["r²SCAN single point with band energies, 6 runs (24 atoms, 36 k-points): from 9 s (bands at 40 k-points) to 29 s (bands at 248 k-points) on 16 vCPUs (AMD EPYC), summing to 2.2 min.", "r²SCAN single point with band energies (24 atoms, 36 k-points, bands at 2 k-points): 13 s on 4 vCPUs (AMD EPYC).", "BoltzTraP2, band interpolation and Boltzmann transport (24 atoms, 8 bands, 622 irreducible k-points): 17 s on 4 vCPUs (AMD EPYC).", "Together these used 37 vCPU-minutes."]}}